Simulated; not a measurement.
{"series": "Adsorption of SiCl4 on fluorinated SiO₂, beyond DFT", "what_changes": "its form and face", "about": "These values are gathered from the members' own records, and the series may have further members that aren't given here. A pair of members is compared in the methods that have both. The methods disagree on it if two put it in opposite orders, each by more than any stated margin, and it's otherwise too close to tell if one is within that margin. Signs are counted likewise. A percentage is null where the mean size is within the margin. Agreement between methods doesn't show that they're right.", "quantities": [{"quantity": "adsorption energy, in eV", "methods_and_checks": ["Plane-wave PAW DFT, with one adsorbate in a periodic slab's cell. A learned potential proposed the poses, r²SCAN+rVV10 relaxed the best, and the other functionals took its lowest structure, which they relaxed again on metals and left as it was elsewhere, so another form may be lower in them. Each value is for the lowest structure found in which the adsorbate stays whole, counted from the clean slab and the free adsorbate, and is negative for binding. A member that reacted in every start, or in effect in its lowest structure, is missing. Reactions weren't searched for and no barrier was calculated, so a member with no remark on a lower product may be only metastable too. Members can also differ in their cell, as each one's coverage shows, and unlike surfaces in their slab's thickness and in how fully they're ended. The methods beyond DFT are single points on r²SCAN+rVV10's structures. The RPA takes the whole slab and PBEsol's orbitals, and rSE adds renormalised single excitations. A CCSD(T)-corrected value is RPA+rSE's on the slab, or failing that r²SCAN+rVV10's, plus CCSD(T)'s difference from it on a capped cluster."], "members": [{"member": "α-quartz SiO₂(0001) with 9.7 F per nm²", "note": "0.7 per nm²; no bond to the surface; in r²SCAN+rVV10 its class is unchecked against measurements; in CCSD(T) its class is unchecked against measurements", "CCSD(T)-corrected": -0.23, "RPA+rSE": -0.26, "RPA": -0.19, "r²SCAN+rVV10": -0.3, "rev-vdW-DF2": -0.24, "RPBE-D3": -0.25, "HSE06-D3": -0.34, "ωB97M-V": -0.31}, {"member": "α-cristobalite SiO₂(101) with 4.9 F per nm²", "note": "0.6 per nm²; no bond to the surface; in r²SCAN+rVV10 its class is unchecked against measurements; in CCSD(T) its class is unchecked against measurements", "CCSD(T)-corrected": -0.31, "RPA+rSE": -0.33, "RPA": -0.26, "r²SCAN+rVV10": -0.37, "rev-vdW-DF2": -0.3, "RPBE-D3": -0.33, "HSE06-D3": -0.43, "ωB97M-V": -0.39}, {"member": "amorphous SiO₂ with 4.1 F per nm²", "note": "0.7 per nm²; no bond to the surface, reaching below the outermost atoms; counted from a metastable form of the clean slab; in r²SCAN+rVV10 its class is unchecked against measurements; in CCSD(T) its class is unchecked against measurements", "CCSD(T)-corrected": -0.43, "RPA+rSE": -0.45, "RPA": -0.34, "r²SCAN+rVV10": -0.5, "rev-vdW-DF2": -0.4, "RPBE-D3": -0.41, "HSE06-D3": -0.6, "ωB97M-V": -0.54}], "agreement": {"margin": 0.05, "all methods": {"on_each_member's_sign": {"agree": 3, "disagree": 0}, "on_each_pair's_order": {"agree": 3, "disagree": 0}}, "RPA+rSE against CCSD(T)-corrected": {"on_each_member's_sign": {"agree": 3, "disagree": 0}, "on_each_pair's_order": {"agree": 3, "disagree": 0}, "mean_difference": -0.0233, "mean_absolute_difference_as_percent_of_the_mean_size": 7.2, "mean_absolute_difference_in_changes_between_members_as_percent_of_their_mean_size": 5.0}, "RPA against CCSD(T)-corrected": {"on_each_member's_sign": {"agree": 3, "disagree": 0}, "on_each_pair's_order": {"agree": 3, "disagree": 0}, "mean_difference": 0.06, "mean_absolute_difference_as_percent_of_the_mean_size": 18.6, "mean_absolute_difference_in_changes_between_members_as_percent_of_their_mean_size": 25.0}, "r²SCAN+rVV10 against CCSD(T)-corrected": {"on_each_member's_sign": {"agree": 3, "disagree": 0}, "on_each_pair's_order": {"agree": 3, "disagree": 0}, "mean_difference": -0.0667, "mean_absolute_difference_as_percent_of_the_mean_size": 20.6, "mean_absolute_difference_in_changes_between_members_as_percent_of_their_mean_size": 5.0}, "rev-vdW-DF2 against CCSD(T)-corrected": {"on_each_member's_sign": {"agree": 3, "disagree": 0}, "on_each_pair's_order": {"agree": 3, "disagree": 0}, "mean_difference": 0.01, "mean_absolute_difference_as_percent_of_the_mean_size": 5.2, "mean_absolute_difference_in_changes_between_members_as_percent_of_their_mean_size": 20.0}, "RPBE-D3 against CCSD(T)-corrected": {"on_each_member's_sign": {"agree": 3, "disagree": 0}, "on_each_pair's_order": {"agree": 3, "disagree": 0}, "mean_difference": -0.00667, "mean_absolute_difference_as_percent_of_the_mean_size": 6.2, "mean_absolute_difference_in_changes_between_members_as_percent_of_their_mean_size": 20.0}, "HSE06-D3 against CCSD(T)-corrected": {"on_each_member's_sign": {"agree": 3, "disagree": 0}, "on_each_pair's_order": {"agree": 3, "disagree": 0}, "mean_difference": -0.133, "mean_absolute_difference_as_percent_of_the_mean_size": 41.2, "mean_absolute_difference_in_changes_between_members_as_percent_of_their_mean_size": 30.0}, "ωB97M-V against CCSD(T)-corrected": {"on_each_member's_sign": {"agree": 3, "disagree": 0}, "on_each_pair's_order": {"agree": 3, "disagree": 0}, "mean_difference": -0.09, "mean_absolute_difference_as_percent_of_the_mean_size": 27.8, "mean_absolute_difference_in_changes_between_members_as_percent_of_their_mean_size": 15.0}}}]}